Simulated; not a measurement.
{"series": "The slip by 1/6[1 1 -2] on (1 1 1), in the glide set in diamond-cubic C, by biaxial strain", "what_changes": "the biaxial strain", "about": "These values are gathered from the members' own records, and the series may have further members that aren't given here. A pair of members is compared in the methods that have both. The methods disagree on it if two put it in opposite orders, each by more than any stated margin, and it's otherwise too close to tell if one is within that margin. Signs are counted likewise. A percentage is null where the mean size is within the margin. Agreement between methods doesn't show that they're right.", "quantities": [{"quantity": "the highest energy on the straight path, in mJ/m²", "methods_and_checks": [{"for": ["−2% of biaxial strain", "+2% of biaxial strain"], "about": "r²SCAN relaxed a member in the DFT code, with plane waves and PAW, and any other functional is a single point on that structure, scaled to its own volume but for HSE06 and TASK. The strain lies in the fault's plane, and the crystal is free along the normal. The energy of slip hasn't been checked against measurements. The effect of strain or of carriers hasn't been checked against measurements."}, {"for": ["none"], "about": "r²SCAN relaxed a member in the DFT code, with plane waves and PAW, and any other functional is a single point on that structure, scaled to its own volume but for HSE06 and TASK. The energy of slip hasn't been checked against measurements."}], "members": [{"member": "−2% of biaxial strain", "r2SCAN": 6516.0, "HSE06": 6967.0, "PBEsol": 6223.0, "LDA": 6422.0}, {"member": "none", "r2SCAN": 5859.0, "HSE06": 6284.0, "PBEsol": 5606.0, "LDA": 5782.0}, {"member": "+2% of biaxial strain", "r2SCAN": 5238.0, "HSE06": 5648.0, "PBEsol": 5013.0, "LDA": 5167.0}], "agreement": {"margin": 5.0, "all methods": {"on_each_member's_sign": {"agree": 3, "disagree": 0}, "on_each_pair's_order": {"agree": 3, "disagree": 0}}, "HSE06 against r2SCAN": {"on_each_member's_sign": {"agree": 3, "disagree": 0}, "on_each_pair's_order": {"agree": 3, "disagree": 0}, "mean_difference": 429.0, "mean_absolute_difference_as_percent_of_the_mean_size": 7.3, "mean_absolute_difference_in_changes_between_members_as_percent_of_their_mean_size": 3.2}, "PBEsol against r2SCAN": {"on_each_member's_sign": {"agree": 3, "disagree": 0}, "on_each_pair's_order": {"agree": 3, "disagree": 0}, "mean_difference": -257.0, "mean_absolute_difference_as_percent_of_the_mean_size": 4.4, "mean_absolute_difference_in_changes_between_members_as_percent_of_their_mean_size": 5.3}, "LDA against r2SCAN": {"on_each_member's_sign": {"agree": 3, "disagree": 0}, "on_each_pair's_order": {"agree": 3, "disagree": 0}, "mean_difference": -80.7, "mean_absolute_difference_as_percent_of_the_mean_size": 1.4, "mean_absolute_difference_in_changes_between_members_as_percent_of_their_mean_size": 1.8}}}]}